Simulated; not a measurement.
{"material": "amorphous Si₅₀Sc₂₆Sr₁₈Ta₆ oxynitride with 37% N", "family": "silicate, aluminate and oxynitride glasses", "design": {"Al": 0, "Mg": 0, "Sr": 18, "La": 0, "Y": 0, "Sc": 26, "Ta": 6, "Ti": 0, "nitrogen": 37}, "nominal_atomic_percent": {"Si": 20.4, "Sc": 10.61, "Sr": 7.34, "Ta": 2.45, "O": 37.3, "N": 21.91}, "method": "One small cell of this glass, which a learned potential quenched from the melt. r²SCAN in the DFT code relaxed the atoms without spin, in a cell whose volume the potential had set, and HSE06 was run on the result. A gap lies between a cell's highest filled and lowest empty levels at Γ, so tail and defect states count. The formation energy is from the elements' crystals and O₂ and N₂ molecules, with no correction. The quench is many orders of magnitude faster than any real melt's, and the glass has no hydrogen or pores, so a deposited film may be denser or lighter. This composition may crystallise, unmix or lose nitrogen when it is really melted.", "check_against_measurements": "None of these values has been checked against measurements.", "atoms_in_the_cell": {"N": 18, "O": 30, "Sc": 8, "Si": 17, "Sr": 6, "Ta": 2}, "shows_crystalline_order": false, "formation_energy_ev_per_atom": -2.449, "r2scan_gap_ev": 3.377, "hse06_gap_ev": 4.35, "relaxation": {"converged": true, "steps": 14, "energy_change_ev": -0.234, "largest_force_left_ev_per_angstrom": 0.048}, "structure_from_the_learned_potential": {"cubic_cell_side_angstrom": 10.291, "positions_angstrom": {"N": [[0.068, 6.061, 4.552], [1.985, 9.851, 1.099], [8.866, 10.185, 7.186], [2.736, 8.652, 3.575], [5.887, 5.091, 7.525], [0.731, 5.11, 7.028], [7.065, 2.396, 2.718], [7.589, 5.651, 5.407], [2.125, 2.233, 0.317], [8.551, 6.141, 2.678], [9.334, 7.2, 7.191], [3.463, 4.786, 0.935], [8.614, 3.592, 7.61], [5.19, 6.946, 2.218], [3.579, 10.108, 5.851], [1.629, 7.787, 6.353], [7.952, 6.332, 9.268], [1.339, 2.795, 7.719]], "O": [[4.257, 2.203, 4.649], [6.962, 8.605, 1.141], [0.489, 6.873, 9.578], [2.712, 7.303, 1.048], [7.019, 2.571, 5.488], [4.443, 2.637, 2.055], [2.008, 1.51, 3.028], [9.192, 8.726, 5.013], [6.969, 8.194, 6.786], [8.929, 1.172, 4.43], [3.199, 4.225, 5.988], [9.222, 8.85, 9.493], [4.641, 7.098, 5.74], [2.944, 4.896, 8.588], [0.832, 5.313, 2.016], [4.504, 9.071, 8.216], [10.077, 1.188, 1.559], [4.914, 9.939, 2.099], [6.35, 4.453, 1.106], [5.602, 1.09, 7.515], [9.022, 3.736, 4.064], [4.901, 6.647, 9.876], [8.112, 1.108, 9.369], [5.429, 4.529, 3.697], [0.455, 7.928, 2.353], [4.652, 2.728, 9.778], [6.46, 8.559, 3.783], [0.531, 0.585, 8.97], [3.039, 0.793, 8.369], [0.029, 4.133, 9.621]], "Sc": [[5.487, 7.347, 7.71], [7.577, 1.644, 7.212], [7.156, 6.434, 0.998], [4.9, 4.651, 9.258], [1.481, 5.307, 0.082], [6.056, 6.625, 4.305], [3.8, 0.634, 3.604], [5.196, 3.591, 5.556]], "Si": [[9.24, 0.049, 8.83], [1.787, 1.689, 8.948], [1.391, 1.061, 1.541], [7.986, 2.428, 4.132], [0.409, 6.605, 6.197], [9.333, 7.279, 8.957], [8.511, 8.639, 6.455], [5.776, 8.578, 2.3], [4.253, 0.195, 7.362], [2.227, 4.285, 7.252], [2.013, 8.513, 2.051], [10.24, 3.874, 8.003], [3.608, 3.069, 0.694], [5.876, 3.53, 2.426], [10.265, 6.435, 2.836], [8.762, 5.345, 4.253], [4.109, 6.391, 1.043]], "Sr": [[5.75, 0.449, 10.152], [8.711, 9.623, 2.801], [0.547, 0.33, 5.537], [2.113, 8.694, 9.134], [2.344, 3.918, 3.638], [8.733, 2.978, 0.808]], "Ta": [[3.168, 8.299, 5.361], [7.776, 5.364, 7.378]]}}, "structure_relaxed_by_dft": {"cubic_cell_side_angstrom": 10.291, "positions_angstrom": {"N": [[0.033, 6.037, 4.544], [1.93, 9.804, 1.116], [8.842, 10.195, 7.178], [2.783, 8.587, 3.568], [5.914, 5.063, 7.544], [0.727, 5.129, 7.04], [7.057, 2.37, 2.675], [7.567, 5.645, 5.397], [2.145, 2.186, 0.326], [8.529, 6.054, 2.644], [9.324, 7.225, 7.169], [3.457, 4.777, 0.934], [8.629, 3.578, 7.574], [5.193, 6.955, 2.225], [3.587, 10.157, 5.782], [1.633, 7.785, 6.331], [7.958, 6.326, 9.26], [1.389, 2.85, 7.746]], "O": [[4.215, 2.278, 4.618], [6.951, 8.612, 1.166], [0.486, 6.874, 9.552], [2.705, 7.269, 1.039], [6.968, 2.53, 5.478], [4.478, 2.602, 1.978], [2.027, 1.485, 3.044], [9.158, 8.74, 4.984], [6.951, 8.215, 6.79], [8.904, 1.137, 4.382], [3.232, 4.297, 6.003], [9.249, 8.868, 9.484], [4.644, 7.053, 5.719], [2.955, 4.979, 8.594], [0.777, 5.218, 2.007], [4.356, 8.949, 8.063], [10.098, 1.24, 1.595], [4.929, 9.962, 2.166], [6.328, 4.461, 1.069], [5.59, 1.007, 7.569], [8.965, 3.689, 4.031], [4.951, 6.633, 9.911], [8.133, 1.133, 9.364], [5.444, 4.516, 3.66], [0.466, 7.855, 2.355], [4.604, 2.76, 9.709], [6.478, 8.533, 3.785], [0.526, 0.619, 8.962], [3.013, 0.761, 8.346], [0.053, 4.141, 9.628]], "Sc": [[5.478, 7.339, 7.652], [7.531, 1.612, 7.238], [7.112, 6.464, 0.946], [4.917, 4.669, 9.262], [1.478, 5.339, 0.069], [6.07, 6.632, 4.284], [3.802, 0.631, 3.675], [5.194, 3.618, 5.524]], "Si": [[9.24, 0.073, 8.824], [1.798, 1.696, 8.945], [1.398, 1.043, 1.551], [7.932, 2.37, 4.129], [0.401, 6.614, 6.185], [9.326, 7.287, 8.94], [8.496, 8.643, 6.431], [5.769, 8.589, 2.324], [4.222, 0.157, 7.347], [2.245, 4.351, 7.259], [2.011, 8.464, 2.063], [10.249, 3.882, 8.014], [3.596, 3.073, 0.662], [5.876, 3.524, 2.385], [10.238, 6.38, 2.825], [8.734, 5.299, 4.26], [4.118, 6.372, 1.062]], "Sr": [[5.932, 0.728, 0.173], [8.741, 9.602, 2.761], [0.503, 0.283, 5.498], [2.064, 8.704, 9.128], [2.416, 3.891, 3.67], [9.002, 3.335, 1.224]], "Ta": [[3.182, 8.299, 5.374], [7.774, 5.328, 7.374]]}}, "run_times": ["a learned potential's quench at 7 K/ps in LAMMPS, 4 melts to a run, 4 runs (400 to 402 atoms): 2,667 to 4,783 s each on 4 vCPUs (AMD EPYC, Intel Xeon).", "a learned potential's quench of 6 small cells in LAMMPS (81 atoms): 256 s on 4 vCPUs (AMD EPYC).", "r²SCAN relaxation, 6 runs (78 to 81 atoms): 80 to 115 s each on 16 vCPUs (Intel Xeon).", "r²SCAN single point, 6 runs (78 to 81 atoms): 8 to 22 s each on 16 vCPUs (Intel Xeon).", "HSE06 single point, 6 runs (78 to 81 atoms): 22 to 30 s each on 16 vCPUs (Intel Xeon)."]}